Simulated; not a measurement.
{"step": "CH3I* → CH3* + I*", "face": "C49-TiSi₂(021)", "method": "r²SCAN+rVV10 single points in two plane-wave PAW programs, our DFT code and VASP 6.6.1 (at 600 eV, mostly on its GW or hard potentials, with real-space projectors and from a rough start in RPBE), on a saddle and the minima on its two sides, as rev-vdW-DF2 made them from a learned potential's path. They share the slab of 90 atoms, the k-mesh and the smearing. Both values are without spin, so that they can be compared. rev-vdW-DF2 found no moment at the saddle, though r²SCAN may have a lower, magnetic state. The minima needn't be the lowest states of the reactants and products, and a star marks what is adsorbed. This tests the programs, and says nothing of the functional's own error.", "bonded": {"before": "I to 1 Si and 1 Ti", "top": "I to 1 Si and 1 Ti", "after": "C to 1 Si; I to 1 Si and 1 Ti"}, "top_above_the_minimum_before_it_eV": {"our DFT code": 0.627, "VASP": 0.636, "difference": "0.009 eV, 1.4% of their mean size"}, "top_above_the_minimum_after_it_eV": {"our DFT code": 2.46, "VASP": 2.463, "difference": "0.003 eV, 0.1% of their mean size"}, "run_times": ["r²SCAN+rVV10 single point on a slab in our DFT code, with a search for lower electronic states, 3 runs (95 atoms): 179 to 384 s each on 16 vCPUs (Intel Xeon)."]}